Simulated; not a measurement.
{"series": "Wet etching by ClO⁻, as an oxidant, with 3 further water molecules: MH₃–M′H₃", "what_changes": "the elements M and M′", "about": "These values are gathered from the members' own records, and the series may have further members that aren't given here. A pair of members is compared in the methods that have both. The methods disagree on it if two put it in opposite orders, each by more than any stated margin, and it's otherwise too close to tell if one is within that margin. Signs are counted likewise. A percentage is null where the mean size is within the margin. Agreement between methods doesn't show that they're right.", "quantities": [{"quantity": "the free-energy barrier at 25 °C, in kJ/mol, as the largest rise from the separate reactants, their complex or an intermediate", "methods_and_checks": ["Each cluster is a free molecule, whose name gives the bond that breaks after a dash, or as atoms 1 and 2 of its SMILES, and one step's rate isn't a film's etch rate. The functionals' values are def2-TZVPD single points by PySCF 2.15.1, in SMD water unless another continuum is named, on B3LYP-D4's structures, which a learned potential proposed, and with B3LYP-D4's vibrations. Any CCSD(T) is Psi4 1.11's DLPNO, with MP2's correction to the basis limit and ωB97M-V's solvation. The separate reactants are the cluster alone, and the etchant with its waters, each at 1 mol/L but for water, which is pure. Every method's barrier is along the path whose top is the lowest found by ωB97M-V, though it may start from a minimum beside that path, and every method's highest free energy is on that same path, which needn't be the lowest by the other methods. These calculations missed their check against measurements. ωB97M-V's barriers are 13 kJ/mol (17%) off on average for molecules in water, and order 49 of 53 clearly different pairs rightly, but its differences are about as far off as the measured ones are large. Against films' etch rates it's 27 kJ/mol (30%) off for Si, Ge and their compounds, and 44 (54%) too low for metals' oxides. It orders only 24 of 35 clear pairs of films rightly, and wrongly makes nitride faster than silica in dilute HF, and Ge slower than Si in H₂O₂.", "The products' complex is the lowest oxidised form that was found, which may lie further steps beyond the last saddle.", "The search sought only the transfer of the oxidant's O, and not of its Cl, which may be much faster."], "members": [{"member": "SiH₃–GeH₃", "note": "Oxidation in one step. Its record lists a doubt.", "ωB97M-V": 62.1, "PBE0-D3(BJ)": 54.0, "r²SCAN-D4": 31.8, "LC-ωPBE-D3(BJ)": 84.4, "CCSD(T)": 59.7, "ωB97M-V in C-PCM": 58.8}, {"member": "GeH₃–SiH₃", "note": "Oxidation in one step. Its record lists a doubt.", "ωB97M-V": 61.9, "PBE0-D3(BJ)": 54.0, "r²SCAN-D4": 31.8, "LC-ωPBE-D3(BJ)": 84.2, "CCSD(T)": 59.8, "ωB97M-V in C-PCM": 58.8}, {"member": "GeH₃–GeH₃", "note": "Oxidation in one step.", "ωB97M-V": 129.7, "PBE0-D3(BJ)": 115.8, "r²SCAN-D4": 86.8, "LC-ωPBE-D3(BJ)": 161.0, "ωB97M-V in C-PCM": 122.3}], "agreement": {"margin": 4.0, "all methods": {"on_each_member's_sign": {"agree": 3, "disagree": 0}, "on_each_pair's_order": {"agree": 2, "disagree": 0, "too_close_to_tell": 1}}, "PBE0-D3(BJ) against ωB97M-V": {"on_each_member's_sign": {"agree": 3, "disagree": 0}, "on_each_pair's_order": {"agree": 2, "disagree": 0, "too_close_to_tell": 1}, "mean_difference": -9.97, "mean_absolute_difference_as_percent_of_the_mean_size": 11.8, "mean_absolute_difference_in_changes_between_members_as_percent_of_their_mean_size": 8.8}, "r²SCAN-D4 against ωB97M-V": {"on_each_member's_sign": {"agree": 3, "disagree": 0}, "on_each_pair's_order": {"agree": 2, "disagree": 0, "too_close_to_tell": 1}, "mean_difference": -34.4, "mean_absolute_difference_as_percent_of_the_mean_size": 40.7, "mean_absolute_difference_in_changes_between_members_as_percent_of_their_mean_size": 18.9}, "LC-ωPBE-D3(BJ) against ωB97M-V": {"on_each_member's_sign": {"agree": 3, "disagree": 0}, "on_each_pair's_order": {"agree": 2, "disagree": 0, "too_close_to_tell": 1}, "mean_difference": 25.3, "mean_absolute_difference_as_percent_of_the_mean_size": 29.9, "mean_absolute_difference_in_changes_between_members_as_percent_of_their_mean_size": 13.3}, "ωB97M-V in C-PCM against ωB97M-V": {"on_each_member's_sign": {"agree": 3, "disagree": 0}, "on_each_pair's_order": {"agree": 2, "disagree": 0, "too_close_to_tell": 1}, "mean_difference": -4.6, "mean_absolute_difference_as_percent_of_the_mean_size": 5.4, "mean_absolute_difference_in_changes_between_members_as_percent_of_their_mean_size": 6.3}, "CCSD(T) against ωB97M-V": {"on_each_member's_sign": {"agree": 2, "disagree": 0}, "on_each_pair's_order": {"agree": 0, "disagree": 0, "too_close_to_tell": 1}, "mean_difference": -2.25, "mean_absolute_difference_as_percent_of_the_mean_size": 3.6, "mean_absolute_difference_in_changes_between_members_as_percent_of_their_mean_size": null}}}, {"quantity": "the path's highest free energy above the separate reactants at 25 °C, in kJ/mol", "methods_and_checks": ["Each cluster is a free molecule, whose name gives the bond that breaks after a dash, or as atoms 1 and 2 of its SMILES, and one step's rate isn't a film's etch rate. The functionals' values are def2-TZVPD single points by PySCF 2.15.1, in SMD water unless another continuum is named, on B3LYP-D4's structures, which a learned potential proposed, and with B3LYP-D4's vibrations. Any CCSD(T) is Psi4 1.11's DLPNO, with MP2's correction to the basis limit and ωB97M-V's solvation. The separate reactants are the cluster alone, and the etchant with its waters, each at 1 mol/L but for water, which is pure. Every method's barrier is along the path whose top is the lowest found by ωB97M-V, though it may start from a minimum beside that path, and every method's highest free energy is on that same path, which needn't be the lowest by the other methods. These calculations missed their check against measurements. ωB97M-V's barriers are 13 kJ/mol (17%) off on average for molecules in water, and order 49 of 53 clearly different pairs rightly, but its differences are about as far off as the measured ones are large. Against films' etch rates it's 27 kJ/mol (30%) off for Si, Ge and their compounds, and 44 (54%) too low for metals' oxides. It orders only 24 of 35 clear pairs of films rightly, and wrongly makes nitride faster than silica in dilute HF, and Ge slower than Si in H₂O₂.", "The products' complex is the lowest oxidised form that was found, which may lie further steps beyond the last saddle.", "The search sought only the transfer of the oxidant's O, and not of its Cl, which may be much faster."], "members": [{"member": "SiH₃–GeH₃", "ωB97M-V": 62.1, "PBE0-D3(BJ)": 54.0, "r²SCAN-D4": 31.8, "LC-ωPBE-D3(BJ)": 84.4, "CCSD(T)": 59.7, "ωB97M-V in C-PCM": 58.8}, {"member": "GeH₃–SiH₃", "ωB97M-V": 61.9, "PBE0-D3(BJ)": 54.0, "r²SCAN-D4": 31.8, "LC-ωPBE-D3(BJ)": 84.2, "CCSD(T)": 59.8, "ωB97M-V in C-PCM": 58.8}, {"member": "GeH₃–GeH₃", "ωB97M-V": 129.7, "PBE0-D3(BJ)": 115.8, "r²SCAN-D4": 86.8, "LC-ωPBE-D3(BJ)": 161.0, "ωB97M-V in C-PCM": 122.3}], "agreement": {"margin": 4.0, "all methods": {"on_each_member's_sign": {"agree": 3, "disagree": 0}, "on_each_pair's_order": {"agree": 2, "disagree": 0, "too_close_to_tell": 1}}, "PBE0-D3(BJ) against ωB97M-V": {"on_each_member's_sign": {"agree": 3, "disagree": 0}, "on_each_pair's_order": {"agree": 2, "disagree": 0, "too_close_to_tell": 1}, "mean_difference": -9.97, "mean_absolute_difference_as_percent_of_the_mean_size": 11.8, "mean_absolute_difference_in_changes_between_members_as_percent_of_their_mean_size": 8.8}, "r²SCAN-D4 against ωB97M-V": {"on_each_member's_sign": {"agree": 3, "disagree": 0}, "on_each_pair's_order": {"agree": 2, "disagree": 0, "too_close_to_tell": 1}, "mean_difference": -34.4, "mean_absolute_difference_as_percent_of_the_mean_size": 40.7, "mean_absolute_difference_in_changes_between_members_as_percent_of_their_mean_size": 18.9}, "LC-ωPBE-D3(BJ) against ωB97M-V": {"on_each_member's_sign": {"agree": 3, "disagree": 0}, "on_each_pair's_order": {"agree": 2, "disagree": 0, "too_close_to_tell": 1}, "mean_difference": 25.3, "mean_absolute_difference_as_percent_of_the_mean_size": 29.9, "mean_absolute_difference_in_changes_between_members_as_percent_of_their_mean_size": 13.3}, "ωB97M-V in C-PCM against ωB97M-V": {"on_each_member's_sign": {"agree": 3, "disagree": 0}, "on_each_pair's_order": {"agree": 2, "disagree": 0, "too_close_to_tell": 1}, "mean_difference": -4.6, "mean_absolute_difference_as_percent_of_the_mean_size": 5.4, "mean_absolute_difference_in_changes_between_members_as_percent_of_their_mean_size": 6.3}, "CCSD(T) against ωB97M-V": {"on_each_member's_sign": {"agree": 2, "disagree": 0}, "on_each_pair's_order": {"agree": 0, "disagree": 0, "too_close_to_tell": 1}, "mean_difference": -2.25, "mean_absolute_difference_as_percent_of_the_mean_size": 3.6, "mean_absolute_difference_in_changes_between_members_as_percent_of_their_mean_size": null}}}]}